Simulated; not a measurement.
{"material": "amorphous Si₈₇Al₁₃ oxynitride with 29% N", "family": "silicate, aluminate and oxynitride glasses", "design": {"Al": 13, "Mg": 0, "Sr": 0, "La": 0, "Y": 0, "Sc": 0, "Ta": 0, "Ti": 0, "nitrogen": 29}, "nominal_atomic_percent": {"Si": 32.34, "Al": 4.83, "O": 44.61, "N": 18.22}, "method": "One small cell of this glass, which a learned potential quenched from the melt. r²SCAN in the DFT code relaxed the atoms without spin, in a cell whose volume the potential had set, and HSE06 was run on the result. A gap lies between a cell's highest filled and lowest empty levels at Γ, so tail and defect states count. The formation energy is from the elements' crystals and O₂ and N₂ molecules, with no correction. The quench is many orders of magnitude faster than any real melt's, and the glass has no hydrogen or pores, so a deposited film may be denser or lighter. This composition may crystallise, unmix or lose nitrogen when it is really melted.", "check_against_measurements": "None of these values has been checked against measurements.", "atoms_in_the_cell": {"Al": 4, "N": 14, "O": 35, "Si": 25}, "shows_crystalline_order": false, "formation_energy_ev_per_atom": -2.308, "r2scan_gap_ev": 3.325, "hse06_gap_ev": 4.303, "relaxation": {"converged": true, "steps": 6, "energy_change_ev": -0.101, "largest_force_left_ev_per_angstrom": 0.03}, "structure_from_the_learned_potential": {"cubic_cell_side_angstrom": 10.021, "positions_angstrom": {"Al": [[7.978, 1.303, 3.468], [2.556, 7.733, 1.669], [0.263, 9.793, 3.269], [0.03, 8.786, 6.55]], "N": [[7.931, 9.814, 2.311], [9.722, 1.478, 3.851], [1.08, 9.83, 5.259], [3.144, 4.634, 6.031], [3.541, 9.237, 7.649], [0.008, 2.423, 9.497], [2.68, 6.553, 7.618], [4.598, 7.131, 5.745], [9.607, 6.965, 6.153], [0.013, 2.42, 6.591], [7.196, 7.242, 1.623], [6.896, 8.067, 4.463], [1.967, 7.223, 4.832], [9.526, 8.038, 3.506]], "O": [[9.333, 5.625, 1.108], [1.993, 9.062, 2.868], [4.846, 3.129, 4.591], [7.719, 2.432, 8.032], [7.0, 6.368, 6.642], [3.774, 9.448, 4.925], [5.004, 6.353, 0.163], [1.805, 6.161, 1.876], [3.668, 3.88, 0.623], [0.906, 8.626, 8.022], [0.17, 0.639, 1.404], [6.185, 4.226, 0.638], [1.868, 3.875, 8.32], [5.103, 1.964, 1.56], [4.173, 1.485, 9.253], [6.94, 0.771, 4.712], [3.973, 1.958, 6.708], [8.487, 9.526, 6.45], [6.251, 5.346, 4.306], [8.307, 0.264, 9.505], [5.913, 9.358, 6.611], [2.576, 8.115, 10.005], [2.177, 2.329, 4.867], [4.488, 4.579, 8.377], [8.326, 6.695, 8.853], [4.314, 7.771, 2.202], [9.434, 8.245, 0.627], [0.677, 3.578, 1.868], [7.462, 3.333, 5.552], [2.347, 1.75, 1.109], [6.968, 3.0, 3.067], [8.862, 4.657, 7.356], [0.094, 5.419, 3.714], [1.879, 1.249, 8.039], [7.742, 2.285, 0.784]], "Si": [[3.504, 3.012, 5.529], [0.209, 6.838, 4.556], [0.535, 5.201, 2.127], [6.438, 2.873, 1.482], [3.787, 2.23, 0.618], [5.534, 7.187, 1.408], [0.718, 1.581, 5.182], [8.512, 6.238, 7.248], [0.781, 2.194, 1.02], [4.46, 8.785, 6.276], [6.193, 6.698, 5.27], [8.563, 6.876, 0.441], [6.331, 3.724, 4.478], [8.411, 1.884, 9.369], [3.453, 0.938, 7.884], [2.99, 4.883, 7.737], [0.937, 2.551, 8.066], [7.877, 8.228, 3.044], [7.153, 9.469, 5.575], [2.373, 8.102, 8.408], [8.879, 9.735, 0.889], [2.316, 8.899, 4.509], [4.833, 4.757, 9.927], [3.06, 6.375, 5.881], [8.493, 3.196, 6.796]]}}, "structure_relaxed_by_dft": {"cubic_cell_side_angstrom": 10.021, "positions_angstrom": {"Al": [[7.991, 1.3, 3.476], [2.568, 7.734, 1.675], [0.239, 9.757, 3.312], [0.026, 8.78, 6.565]], "N": [[7.976, 9.804, 2.327], [9.724, 1.466, 3.853], [1.074, 9.819, 5.267], [3.154, 4.63, 6.036], [3.529, 9.245, 7.634], [10.017, 2.436, 9.484], [2.646, 6.548, 7.621], [4.606, 7.126, 5.791], [9.611, 6.956, 6.172], [0.007, 2.409, 6.581], [7.2, 7.255, 1.609], [6.911, 8.059, 4.478], [1.973, 7.219, 4.839], [9.528, 8.009, 3.522]], "O": [[9.33, 5.644, 1.129], [1.984, 9.061, 2.876], [4.835, 3.106, 4.57], [7.701, 2.416, 8.011], [7.001, 6.316, 6.634], [3.79, 9.43, 4.917], [4.981, 6.371, 0.163], [1.807, 6.161, 1.872], [3.67, 3.895, 0.623], [0.9, 8.632, 8.041], [0.166, 0.665, 1.381], [6.184, 4.257, 0.645], [1.883, 3.858, 8.319], [5.103, 1.987, 1.537], [4.168, 1.504, 9.239], [6.926, 0.78, 4.7], [3.968, 1.977, 6.72], [8.498, 9.533, 6.419], [6.205, 5.342, 4.304], [8.304, 0.274, 9.503], [5.925, 9.368, 6.618], [2.599, 8.12, 10.009], [2.174, 2.335, 4.875], [4.488, 4.598, 8.381], [8.329, 6.676, 8.855], [4.337, 7.737, 2.226], [9.428, 8.25, 0.604], [0.686, 3.589, 1.852], [7.454, 3.342, 5.542], [2.345, 1.759, 1.076], [6.967, 3.009, 3.055], [8.862, 4.637, 7.364], [0.116, 5.39, 3.737], [1.869, 1.249, 8.033], [7.732, 2.302, 0.771]], "Si": [[3.503, 3.009, 5.527], [0.218, 6.813, 4.585], [0.537, 5.21, 2.145], [6.435, 2.896, 1.476], [3.784, 2.252, 0.596], [5.551, 7.183, 1.413], [0.724, 1.568, 5.18], [8.514, 6.218, 7.24], [0.783, 2.204, 1.004], [4.473, 8.789, 6.279], [6.188, 6.698, 5.281], [8.574, 6.878, 0.428], [6.316, 3.726, 4.47], [8.405, 1.888, 9.353], [3.441, 0.942, 7.878], [2.988, 4.886, 7.738], [0.932, 2.554, 8.054], [7.892, 8.218, 3.065], [7.151, 9.478, 5.57], [2.371, 8.106, 8.411], [8.891, 9.747, 0.885], [2.321, 8.899, 4.519], [4.824, 4.781, 9.931], [3.06, 6.371, 5.889], [8.489, 3.186, 6.783]]}}, "run_times": ["a learned potential's quench at 7 K/ps in LAMMPS, 4 melts to a run, 4 runs (401 to 403 atoms): 3,925 to 4,078 s each on 4 vCPUs (AMD EPYC).", "a learned potential's quench of 6 small cells in LAMMPS (78 atoms): 218 s on 4 vCPUs (AMD EPYC).", "r²SCAN relaxation, 6 runs (78 to 81 atoms): 12 to 61 s each on 16 vCPUs (AMD EPYC, Intel Xeon).", "r²SCAN single point, 6 runs (78 to 81 atoms): 5 to 15 s each on 16 vCPUs (AMD EPYC, Intel Xeon).", "HSE06 single point, 6 runs (78 to 81 atoms): 11 to 30 s each on 16 vCPUs (AMD EPYC, Intel Xeon)."]}